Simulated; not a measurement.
{"property": "local vibrational modes of a defect", "host": "monoclinic HfO₂", "formula": "HfO2", "defect": "N on a site of O paired with Sr on a site of Hf", "symbol": "N_O–Sr_Hf", "charge": "+2", "space_group_of_the_host": "P2_1/c", "series": ["Local modes of N on a site of O paired with another defect, in monoclinic HfO₂", "Local modes of N_O–Sr_Hf in monoclinic HfO₂, by charge", "Local modes of N_O–Sr_Hf(+2) across hosts"], "method": "Every value is calculated by DFT, and not measured, in the plane-wave PAW program VASP 6.6.1, and is in the meta-GGA r²SCAN unless it's under another method's name. The cell has 144 sites, on the lattice of r²SCAN in our DFT code, with one mean-value k-point, a cutoff of 500 eV and the PAW files Hf_sv_GW, N_GW_new, O_GW_new and Sr_sv_GW. Its charge has a uniform background, and its forces no correction for that. Each run began with a rough one in PBEsol, from neutral atoms, whose mismatch in charge can set off a BRMIX warning there. The form and spin that it starts from were the lowest at this charge in HSE06, in a search of many sites, shapes and spins in our DFT code, on an earlier build, in which this charge is stable for some Fermi levels. That leaves out states whose carrier spreads into the host's bands. Such a search misses a lower form in about 4% of cases. r²SCAN relaxed that start, and moved the light atom (N#1) by ±0.02 Å along three axes. The other force constants began as the perfect supercell's in r²SCAN, with guessed springs for new bonds. Those that a local mode needs were then calculated, by further moves along it, until at least 95% of it lay along calculated moves. That analysis is by our own code. To compare methods, r²SCAN, the screened hybrid HSE06 and the GGAs PBEsol and RPBE were each set to relax the defect in a cell of 96 sites with one k-point, and to move it there along the highest of those modes, up to three (only the highest of a degenerate set), allowing for a small change in their shape. All keep that one lattice. Each method's own would change its values. There is no dispersion term, spin–orbit coupling, temperature or zero-point expansion of the lattice.", "lab_check": "For modes of heavier atoms, r²SCAN passed a check against 45 measured lines in semiconductors, with none in an oxide. It found no mode for one. Its harmonic values of the rest were 2.0% off on average and 9% at worst, and its changes between defects in one host were 8% off, with the right sign in 269 of the 270 that were over 3%. HSE06 was about 2% off, and PBEsol and RPBE 3 to 4% too low. Over both H and heavier atoms, 45 isotope shifts were 4.6% off. Most of the measured lines were read in abstracts, reviews and tables, and no mode in a gap of the host's bands was among them.", "known_error": "Most defects' modes in such crystals differ by under 3% between this cell and a smaller one. But among those for which the smaller was given up, as here, they differed by up to 15%, and no cell larger than this one was tried. Harder PAW files at 950 eV changed 115 defects' modes by 0.5% on average and 7% at most. Moving every atom changed three defects' by at most 0.2%. A mode near a band's edge can count as local in one cell and not in another, and one can be missed if it's weakly localised, above all in a gap, or if it lies mostly on a displaced neighbour. Under 1,000 cm⁻¹ HSE06's values, which come from its forces, are now and then rough. ", "definitions": "A local mode here lies outside the perfect crystal's phonon bands (over 1% above their top, or in a gap and 2.5% clear of them), and has at least 30% of its kinetic energy on the light atoms and their neighbours. The defect's other atoms may have modes of their own, which are given apart, and only where they were calculated and lie over 2% above the bands. The point group is that of the atoms within about 3 Å of the defect, to 0.05 Å. Modes that it makes degenerate are given as one, at their mean, since the cell's shape and its k-points can split them, and can lower the point group too. Wavenumbers are harmonic unless they're called anharmonic, and are for each element's commonest isotope. Whether a mode shows in infrared absorption or Raman scattering isn't calculated. A light atom's force constants and own wavenumbers are with every other atom held, along its three principal axes, and aren't lines of a spectrum. Its quartiles are those of the wavenumbers among which its kinetic energy along that axis is shared once all atoms move. Inside the host's bands these are rough, since they rest mostly on the perfect crystal's force constants, and are no sharp lines. A small v is a vacancy.", "notes": ["A smaller cell, of 96 sites, was tried first and given up. A light atom's bond came out 1.2% off the search's."], "structure_in_r²SCAN": {"shape": "One N lies between the sites, with 2 O at 1.34 to 1.40 Å, 3 Hf at 2.45 to 2.92 Å and 1 Sr at 3.00 Å. One Sr lies 0.37 Å from a 7-fold site of Hf, with 7 O at 2.27 to 3.01 Å and 1 N at 3.00 Å. A 3-fold site of O is empty, 3.75 Å from the N and 1.74 Å from the Sr. Those two atoms are 3.00 Å apart.", "point_group": "C1", "atoms_Å": {"N#1": "0.000 0.000 0.000", "O#2": "0.349 0.776 -1.037", "O#3": "0.642 -1.234 -0.188", "Hf#4": "-1.278 0.429 2.045", "Hf#5": "2.330 -0.041 -1.031", "Hf#6": "-1.047 -2.675 -0.514", "Sr#7": "-0.678 2.862 -0.576"}, "largest_force_left_eV/Å": 0.005}, "electrons_in_r²SCAN": {"net_spin_μB": 1, "moments_in_the_atoms'_spheres_μB": {"N#1": 0.56, "O#2": 0.12, "O#3": 0.08}, "least_gap_within_one_spin_at_the_k_point_eV": 2.72, "energies_of_other_net_spins_above_it_unrelaxed_with_96_sites_and_one_k_point_eV": {"3 μB": 4.43}}, "top_of_the_host's_phonon_bands_in_r²SCAN": "820 cm⁻¹, from the force constants of a perfect cell of 144 sites. Those lack the long-range field of the longest longitudinal optical waves, which may lie higher, or in a gap. Without that field a gap among the optical bands can also close, and a mode in it then isn't listed.", "local_modes": [{"r²SCAN_wavenumber_cm⁻¹": 1118, "degeneracy": 1, "lies": "36% above the host's phonon bands", "motion": "It mainly stretches O#2–N#1.", "shares_of_its_kinetic_energy": {"N#1": 0.61, "O#2": 0.32, "O#3": 0.07}, "moves_for_a_longest_of_1": {"N#1": "-0.52 -0.11 0.84", "O#2": "0.21 0.31 -0.57", "O#3": "0.17 -0.23 -0.13"}, "changes_of_bonds_with_those_moves": {"N#1–O#2": 1.52, "N#1–O#3": 0.56, "N#1–Hf#4": -0.97, "N#1–Hf#5": 0.82, "N#1–Hf#6": -0.14, "N#1–Sr#7": 0.15}, "isotopes_in_r²SCAN": [{"change": "¹⁵N in place of ¹⁴N at N#1", "wavenumber_cm⁻¹": 1095, "shift_cm⁻¹": -22.6}, {"change": "¹⁸O in place of ¹⁶O at O#2", "wavenumber_cm⁻¹": 1098, "shift_cm⁻¹": -19.4}], "by_method_with_96_sites_and_one_k_point_cm⁻¹": {"r²SCAN": 1134, "HSE06": 1197, "PBEsol": 1119, "RPBE": 1110}, "methods'_range_as_%_of_their_mean": 7.6}, {"r²SCAN_wavenumber_cm⁻¹": 871, "degeneracy": 1, "lies": "6% above the host's phonon bands", "shares_of_its_kinetic_energy": {"N#1": 0.58, "O#3": 0.19, "O#2": 0.15}, "moves_for_a_longest_of_1": {"N#1": "-0.35 0.94 -0.01", "O#2": "0.10 -0.42 0.20", "O#3": "0.28 -0.41 -0.19"}, "changes_of_bonds_with_those_moves": {"N#1–O#2": -0.83, "N#1–O#3": 1.5, "N#1–Hf#4": -0.34, "N#1–Hf#5": 0.33, "N#1–Hf#6": 0.74, "N#1–Sr#7": -0.98}, "isotopes_in_r²SCAN": [{"change": "¹⁵N in place of ¹⁴N at N#1", "wavenumber_cm⁻¹": 855, "shift_cm⁻¹": -16.6}], "by_method_with_96_sites_and_one_k_point_cm⁻¹": {"r²SCAN": 855, "HSE06": 973, "PBEsol": 853, "RPBE": 822}, "methods'_range_as_%_of_their_mean": 17.3}], "light_atoms_in_r²SCAN": [{"atom": "N#1", "neighbours_Å": {"O#2": 1.341, "O#3": 1.404, "Hf#4": 2.449, "Hf#5": 2.548, "Hf#6": 2.919, "Sr#7": 2.998}, "principal_axes": [{"axis": "-0.55 -0.05 0.83", "force_constant_eV/Å²": 42.9, "own_wavenumber_cm⁻¹": 912, "quartiles_cm⁻¹": [380, 1120, 1120]}, {"axis": "-0.25 0.96 -0.11", "force_constant_eV/Å²": 25.8, "own_wavenumber_cm⁻¹": 708, "quartiles_cm⁻¹": [310, 870, 870]}, {"axis": "0.80 0.27 0.54", "force_constant_eV/Å²": 5.2, "own_wavenumber_cm⁻¹": 318, "quartiles_cm⁻¹": [220, 310, 350]}]}], "bonds_by_method_with_96_sites_and_one_k_point_Å": {"N#1–O#2": {"r²SCAN": 1.334, "HSE06": 1.325, "PBEsol": 1.334, "RPBE": 1.339}}, "host_crystal": {"primitive_cell_Å": ["5.1136 0.0000 -0.0068", "0.0000 5.1816 0.0000", "-0.8647 0.0000 5.2237"], "supercell_matrices": {"144 sites": [[-1, 2, -1], [1, 2, 1], [2, -1, -1]], "96 sites": [[0, 0, -2], [2, 0, 1], [-1, -2, 0]]}}, "run_times": ["r²SCAN relaxation, force constants and local modes, in VASP, in the small cell (96 atoms): 3,053 s on 32 vCPUs (Intel Xeon).", "r²SCAN relaxation, force constants and local modes, in VASP, in the main cell (144 atoms): 6,372 s on 32 vCPUs (AMD EPYC).", "r²SCAN relaxation and displacements, in VASP, in the small cell (96 atoms): 3,818 s on 32 vCPUs (AMD EPYC).", "HSE06 relaxation and displacements, in VASP, in the small cell (96 atoms): 11,250 s on 32 vCPUs (AMD EPYC).", "PBEsol relaxation and displacements, in VASP, in the small cell (96 atoms): 2,144 s on 32 vCPUs (AMD EPYC).", "RPBE relaxation and displacements, in VASP, in the small cell (96 atoms): 1,892 s on 32 vCPUs (Intel Xeon).", "r²SCAN single point at another spin, in VASP, in the small cell (96 atoms): 248 s on 32 vCPUs (AMD EPYC)."]}